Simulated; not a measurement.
{"material": "amorphous Si₇₃Y₂₇ oxynitride with 12% N", "family": "silicate, aluminate and oxynitride glasses", "design": {"Al": 0, "Mg": 0, "Sr": 0, "La": 0, "Y": 27, "Sc": 0, "Ta": 0, "Ti": 0, "nitrogen": 12}, "nominal_atomic_percent": {"Si": 26.45, "Y": 9.79, "O": 56.11, "N": 7.65}, "method": "One small cell of this glass, which a learned potential quenched from the melt. r²SCAN in the DFT code relaxed the atoms without spin, in a cell whose volume the potential had set, and HSE06 was run on the result. A gap lies between a cell's highest filled and lowest empty levels at Γ, so tail and defect states count. The formation energy is from the elements' crystals and O₂ and N₂ molecules, with no correction. The quench is many orders of magnitude faster than any real melt's, and the glass has no hydrogen or pores, so a deposited film may be denser or lighter. This composition may crystallise, unmix or lose nitrogen when it is really melted.", "check_against_measurements": "None of these values has been checked against measurements.", "atoms_in_the_cell": {"N": 6, "O": 45, "Si": 21, "Y": 8}, "shows_crystalline_order": false, "formation_energy_ev_per_atom": -2.892, "r2scan_gap_ev": 4.067, "hse06_gap_ev": 4.991, "relaxation": {"converged": true, "steps": 9, "energy_change_ev": -0.151, "largest_force_left_ev_per_angstrom": 0.027}, "structure_from_the_learned_potential": {"cubic_cell_side_angstrom": 10.334, "positions_angstrom": {"N": [[5.234, 1.608, 9.459], [4.306, 4.357, 9.076], [1.265, 7.609, 3.689], [10.252, 6.717, 1.469], [8.201, 5.81, 10.202], [4.996, 0.437, 1.868]], "O": [[2.995, 4.954, 3.415], [1.827, 8.679, 1.213], [7.141, 0.896, 6.757], [6.054, 2.036, 3.833], [7.905, 7.368, 4.154], [3.438, 1.645, 3.918], [2.351, 5.193, 7.408], [8.548, 9.252, 5.733], [4.259, 5.65, 1.261], [6.692, 9.731, 3.813], [9.833, 1.109, 6.616], [8.62, 9.861, 8.32], [10.088, 5.336, 6.667], [4.039, 8.548, 7.394], [0.338, 3.173, 5.329], [8.07, 3.84, 5.655], [2.82, 1.317, 0.424], [0.719, 3.172, 7.929], [6.153, 8.243, 6.013], [6.387, 3.861, 0.476], [2.554, 9.798, 4.816], [6.997, 3.629, 8.56], [9.97, 8.01, 9.465], [3.772, 7.51, 4.962], [4.397, 3.584, 6.481], [0.386, 3.012, 1.905], [9.81, 0.28, 0.235], [4.812, 6.106, 6.98], [2.114, 4.368, 0.413], [9.866, 9.303, 2.499], [7.547, 9.749, 1.271], [8.746, 1.436, 2.323], [5.741, 5.226, 3.35], [4.559, 0.759, 6.164], [3.094, 6.727, 9.723], [8.372, 4.141, 2.464], [1.445, 7.913, 6.299], [2.099, 1.53, 6.305], [4.426, 3.171, 2.091], [5.788, 8.062, 2.014], [0.994, 10.058, 8.589], [8.914, 3.08, 0.103], [9.866, 5.359, 4.213], [0.381, 5.631, 9.147], [4.247, 9.539, 9.887]], "Si": [[6.23, 9.611, 2.233], [0.823, 4.856, 7.821], [8.556, 0.181, 6.835], [8.995, 0.011, 1.642], [4.391, 4.711, 2.678], [3.211, 0.862, 5.315], [2.286, 8.216, 4.888], [9.725, 6.511, 10.201], [4.755, 1.825, 2.951], [0.681, 2.18, 6.54], [9.096, 2.927, 1.781], [0.661, 8.106, 2.17], [4.298, 0.731, 0.254], [7.764, 4.22, 9.945], [9.527, 4.336, 5.394], [7.238, 8.642, 4.859], [3.394, 5.198, 10.246], [4.685, 7.547, 6.302], [5.589, 3.247, 9.481], [9.94, 9.632, 9.251], [3.98, 4.77, 7.429]], "Y": [[1.063, 5.033, 2.604], [5.419, 10.268, 7.92], [3.829, 7.991, 1.095], [2.146, 8.227, 8.417], [7.425, 6.043, 2.311], [6.236, 2.73, 5.779], [1.156, 2.401, 10.279], [9.921, 7.288, 5.226]]}}, "structure_relaxed_by_dft": {"cubic_cell_side_angstrom": 10.334, "positions_angstrom": {"N": [[5.275, 1.615, 9.501], [4.287, 4.341, 9.073], [1.229, 7.713, 3.768], [0.024, 6.714, 1.467], [8.23, 5.832, 10.239], [4.989, 0.431, 1.879]], "O": [[2.925, 4.964, 3.375], [1.874, 8.74, 1.287], [7.183, 0.917, 6.779], [6.064, 2.079, 3.817], [7.922, 7.352, 4.136], [3.467, 1.644, 3.957], [2.344, 5.149, 7.395], [8.544, 9.261, 5.686], [4.213, 5.622, 1.232], [6.659, 9.711, 3.812], [9.873, 1.08, 6.571], [8.673, 9.797, 8.254], [10.085, 5.331, 6.667], [4.093, 8.604, 7.382], [0.335, 3.183, 5.29], [8.075, 3.888, 5.647], [2.836, 1.289, 0.412], [0.673, 3.165, 7.912], [6.17, 8.214, 5.995], [6.385, 3.932, 0.495], [2.599, 9.821, 4.952], [6.958, 3.669, 8.557], [10.055, 8.016, 9.47], [3.753, 7.513, 4.987], [4.435, 3.624, 6.447], [0.368, 2.878, 1.839], [9.736, 0.262, 0.205], [4.786, 6.133, 7.025], [2.071, 4.322, 0.38], [9.836, 9.29, 2.463], [7.508, 9.685, 1.258], [8.64, 1.424, 2.265], [5.672, 5.187, 3.338], [4.603, 0.831, 6.222], [3.02, 6.715, 9.716], [8.47, 4.133, 2.471], [1.456, 7.918, 6.379], [2.14, 1.606, 6.34], [4.366, 3.141, 2.09], [5.763, 8.037, 2.03], [1.017, 10.138, 8.655], [8.878, 3.097, 0.065], [9.887, 5.39, 4.212], [0.373, 5.613, 9.143], [4.25, 9.532, 9.88]], "Si": [[6.202, 9.581, 2.24], [0.815, 4.851, 7.815], [8.578, 0.172, 6.796], [8.944, 10.321, 1.616], [4.321, 4.687, 2.656], [3.25, 0.904, 5.367], [2.284, 8.249, 4.964], [9.77, 6.514, 10.221], [4.76, 1.821, 2.961], [0.69, 2.197, 6.513], [9.075, 2.892, 1.726], [0.689, 8.128, 2.195], [4.319, 0.718, 0.266], [7.752, 4.261, 9.929], [9.532, 4.351, 5.38], [7.238, 8.62, 4.83], [3.342, 5.182, 10.222], [4.694, 7.555, 6.303], [5.594, 3.271, 9.501], [9.958, 9.625, 9.243], [3.977, 4.761, 7.423]], "Y": [[0.997, 4.906, 2.552], [5.476, 10.299, 7.938], [3.817, 7.942, 1.104], [2.23, 8.337, 8.454], [7.365, 5.97, 2.332], [6.263, 2.749, 5.771], [1.175, 2.314, 10.228], [9.942, 7.295, 5.234]]}}, "run_times": ["a learned potential's quench at 7 K/ps in LAMMPS, 4 melts to a run, 4 runs (400 atoms): 2,921 to 4,827 s each on 4 vCPUs (AMD EPYC, Intel Xeon).", "a learned potential's quench of 6 small cells in LAMMPS (80 atoms): 271 s on 4 vCPUs (AMD EPYC).", "r²SCAN relaxation, 6 runs (80 atoms): 25 to 80 s each on 16 vCPUs (AMD EPYC).", "r²SCAN single point, 6 runs (80 atoms): 7 to 16 s each on 16 vCPUs (AMD EPYC, Intel Xeon).", "HSE06 single point, 6 runs (80 atoms): 13 to 27 s each on 16 vCPUs (AMD EPYC, Intel Xeon)."]}